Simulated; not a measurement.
{"film": "amorphous InGaZnO₄ (cooled at 3 K/ps)", "defect": "two H in an oxygen vacancy", "series": "Pairs of H in oxygen vacancies in amorphous InGaZnO₄ (cooled at 3 K/ps), from site to site", "method": "Plane-wave PAW DFT in our DFT code, at the one k-point (¼, ¼, ¼) and at the film's own fixed lattice. r²SCAN found the structures, with the middle of a smooth cutoff at 330 eV in the searches and then at 540 eV. HSE06, DD-PBE0 and HISS are single points at those structures, at 510 eV. DD-PBE0 has 1/ε∞ = 0.275 of exact exchange, by the film's calculated ε∞, and HISS is a double range-separated hybrid. An even number of electrons was relaxed without spin, and then tested for a lower magnetic state in r²SCAN, but in the hybrids only at saddles with a narrow gap. \"HSE06, relaxed\" is no single point, but has each structure converged again in HSE06. At each charge DFT relaxed starting structures about the site, and for a full shell that stayed there a learned potential proposed more. The lowest form at the site was taken, which needn't be the lowest in the cell. Where hops were searched, it then settled, step by step, into any lower minimum that it reaches with its electrons kept, either over less than 0.2 eV or, if that minimum is no hop away, by a way no higher than its lowest hop. Values are for the settled form unless they say otherwise. At charge 0 only forms with both H on metals were searched, and others may lie lower. At +2, which was searched less widely, the pair is H₂, or one H on metal with a hydroxyl near it. A hop moves an O or H by over 1.5 Å to another site, or changes what an H is bonded to. It keeps any trapped electrons at every minimum and saddle on its way, and in r²SCAN has a barrier back of at least 0.15 eV. Its barrier is r²SCAN's highest saddle over the start, with no zero-point energy or correction for images. Where it has several, those within 0.1 eV of that one were tested too, and some lower ones, as where its prefactor is large. Its rate adds the waiting time over any of them that lengthens the wait by a quarter or more in some method. An untested one may still be the slowest. A rate is along that one way, and counts no time in any minimum but the start. A hop's end may fall further. A single hop may be undone, so these aren't the activation energies of diffusion. Climbing-image nudged elastic bands (NEBs) ran towards the likeliest neighbouring minima. A saddle was sought at each hump, and any that converged was relaxed down both sides, until saddles, or NEBs with no hump, joined the two ends, or a few rounds had run. The lowest hops found are given, with each sort of end in turn. Rates are from harmonic transition-state theory with quantum modes and no thermal expansion, times Skodje and Truhlar's tunnelling factor for a parabolic barrier. A prefactor is one saddle's rate divided by exp(−barrier/kT), so it includes the zero-point energy, which the barrier leaves out. Every method's rate has r²SCAN's prefactor, in which any other mode within 15 cm⁻¹ of zero counts as 15. The modes are the whole cell's, at the lower cutoff. Structures and charges are r²SCAN's. In, Ga and Zn count as bonded to O within 2.65, 2.35 and 2.5 Å, and to H within 2.45, 2.2 and 2.25. A bond to O is broken or made if it passes that by 0.15 Å on both sides. Coordinates are in Å from the O, the vacant site, the H or the middle of two H.", "film's_making": "The film is modelled by 8 cubic, periodic and stoichiometric cells of 168 atoms, with no surface and no hydrogen of their own. A learned potential cooled each from a melt, at 3 K/ps from 1,900 to 700 K, at no pressure. r²SCAN relaxed the cells to zero pressure, though a cube keeps a shear stress of about 1 GPa, and aged them: it put a vacancy (neutral, and +2) or a proton at each O, or a hydride beside each metal atom, relaxed, undid that and relaxed again, and kept any form that was over 0.04 eV lower with no O–O or metal–metal bond. A wider search can still find lower ones. A sputtered or ALD film isn't made so, and its structure may differ.", "known_errors": "At 34 sites r²SCAN's search was repeated with twice the effort and another seed. Of their 50 lowest barriers, 37 stayed within 0.05 eV. The rest moved by a median of 24%, and three several-fold, mostly as the defect began in another form. At the full cutoff and with opposite finite differences, 12 hops' r²SCAN prefactors moved by 0.08 of a decade (root mean square; 20%), but the harmonic approximation itself wasn't tested. Converged again in cells eight times as large, in r²SCAN at the lower cutoff, 61 barriers moved by 0.10 eV (root mean square; 12% of their mean), and most where the defect rearranges the film widely. Nine more had saddles whose filled level lay over r²SCAN's conduction edge or within 0.3 eV of it, and at least four of those ionised. Even with their electrons kept at the defect, the nine fell by 25% on average (17% in HSE06 at those structures), and two by over 75%. At the same structures, 31 r²SCAN barriers differed in VASP by 0.05 eV (root mean square; 6%). Against the RPA at the same structures, 36 barriers of defects with H were on average 12% lower in r²SCAN, and 7 to 8% in HSE06 and DD-PBE0, while HISS's scattered by 12%. For 24 of bare vacancies, the root mean square difference was 5% in HSE06 and DD-PBE0, 10% in r²SCAN and 14% in HISS.", "lab_check": "We found no measured barrier or rate that is known to be this defect's, so these values are unchecked. Models of films' anneals and transistors' drift that were built on like calculations have missed their tests against measurements.", "cell": {"atoms": "In24 Ga24 Zn24 O96", "side_Å": 12.9, "film's_density_g/cm³": 5.88}, "site": "cell 6, site 88 (In2Zn2), an O that was chosen at random, apart from its cell's others", "charges": [{"charge": "0", "start": {"vacant_O_site_in_the_perfect_film": {"its_metals_(and_how_many_O_each_has)": "Zn at 2.02 Å (4 O), In at 2.07 Å (6 O), Zn at 2.10 Å (5 O), In at 2.12 Å (5 O)", "Bader_charge_e": -1.27, "electron's_potential_energy_over_the_mean_at_O_eV": 0.22}, "hydrogen_is": "two H on metals", "hydrogen": [{"nearest_O_Å": 2.571, "its_metals": "In at 1.76 Å (5 O), Zn at 2.22 Å (5 O)", "other_H_Å": 2.859, "Bader_charge_e": -0.41}, {"nearest_O_Å": 2.602, "its_metals": "In at 1.76 Å (4 O)", "other_H_Å": 2.859, "Bader_charge_e": -0.39}]}, "search": "121 relaxations at neighbouring places, 47 NEBs and 50 saddles", "hops": [{"hop": "H moves among the metals", "saddles_on_the_way": 3, "at_the_highest": "a rearrangement on the way", "H_moves_Å": [1.48, 2.4], "film's_change": {"furthest_move": "O by 1.27 Å", "move_over_0.5_Å": "8 O, 1 Zn and 2 In", "bonds_broken": "4 In–O, 1 Ga–O and 4 Zn–O", "bonds_made": "3 In–O, 1 Ga–O and 2 Zn–O"}, "saddle": {"its_unstable_mode_moves_most": "H", "hydrogen": [{"nearest_O_Å": 2.519, "its_metals": "In at 1.74 Å (4 O), Zn at 2.25 Å (4 O)", "other_H_Å": 2.379, "Bader_charge_e": -0.35}, {"nearest_O_Å": 2.49, "its_metals": "In at 1.76 Å (4 O), In at 2.27 Å (4 O)", "other_H_Å": 2.379, "Bader_charge_e": -0.43}], "atoms_within_3.5_Å_of_the_moving_H_xyz": "H 0.00 0.00 0.00; In -1.36 0.66 0.92; In 1.28 -0.51 -1.80; H 0.37 -1.92 -1.35; O 1.67 1.57 -0.96; O -2.73 0.04 -0.59; O -0.18 2.20 1.79; O -1.70 -1.13 2.03; Zn -1.65 -2.46 0.56; O 2.90 -1.03 -0.42; Zn 1.73 -2.63 0.29; O 0.05 -2.95 1.27; Zn 1.29 2.92 0.58; Zn 3.27 0.86 0.14; Ga -2.42 0.08 -2.38", "imaginary_wavenumber_cm⁻¹": 60}, "end": {"hydrogen_is": "two H on metals", "hydrogen": [{"nearest_O_Å": 2.636, "its_metals": "Zn at 1.69 Å (3 O), In at 1.90 Å (5 O)", "other_H_Å": 2.639, "Bader_charge_e": -0.44}, {"nearest_O_Å": 2.681, "its_metals": "In at 1.84 Å (4 O), In at 2.04 Å (5 O)", "other_H_Å": 2.639, "Bader_charge_e": -0.47}]}, "end_over_the_start_eV": {"r²SCAN": 0.2, "HSE06": 0.28, "DD-PBE0": 0.28, "HISS": 0.27, "HSE06, relaxed": 0.25}, "barrier_eV": {"r²SCAN": 0.52, "HSE06": 0.57, "DD-PBE0": 0.58, "HISS": 0.6, "HSE06, relaxed": 0.56}, "barrier's_range_across_methods": {"eV": 0.08, "percent_of_their_mean": 14}, "zero-point_change_eV": -0.03, "rates": {"100 °C": {"prefactor_THz": 27.0, "log10_of_the_rate_per_second": {"r²SCAN": 6.4, "HSE06": 5.7, "DD-PBE0": 5.6, "HISS": 5.4, "HSE06, relaxed": 5.8}, "range_in_decades": 1.1, "H's_rate_over_D's": 1.0}, "250 °C": {"prefactor_THz": 25.0, "log10_of_the_rate_per_second": {"r²SCAN": 8.4, "HSE06": 7.9, "DD-PBE0": 7.8, "HISS": 7.7, "HSE06, relaxed": 8.0}, "range_in_decades": 0.8, "H's_rate_over_D's": 1.0}, "400 °C": {"prefactor_THz": 24.0, "log10_of_the_rate_per_second": {"r²SCAN": 9.5, "HSE06": 9.1, "DD-PBE0": 9.0, "HISS": 8.9, "HSE06, relaxed": 9.2}, "range_in_decades": 0.6, "H's_rate_over_D's": 1.0}}}, {"hop": "from two H on metals to H₂", "saddles_on_the_way": 3, "H_moves_Å": [1.81, 3.53], "film's_change": {"furthest_move": "Zn by 1.00 Å", "move_over_0.5_Å": "1 Zn, 2 O and 1 In", "bonds_broken": "1 In–O and 2 Zn–O", "bonds_made": "1 In–O, 1 Ga–O and 2 Zn–O"}, "saddle": {"its_unstable_mode_moves_most": "H", "hydrogen": [{"nearest_O_Å": 2.776, "its_metals": "In at 1.85 Å (3 O)", "other_H_Å": 1.005, "Bader_charge_e": -0.08}, {"nearest_O_Å": 2.673, "its_metals": "In at 1.83 Å (4 O)", "other_H_Å": 1.005, "Bader_charge_e": -0.25}], "atoms_within_3.5_Å_of_the_moving_H_xyz": "H 0.00 0.00 0.00; H -0.16 0.50 0.86; In 1.08 -0.26 -1.48; In -1.58 1.37 1.59; Zn 1.62 -1.90 0.89; O 2.75 -0.36 0.09; Zn -1.81 -1.82 1.18; O 1.47 2.41 -0.31; O -0.07 -2.21 1.86; O -2.83 0.79 -0.04; O -1.16 0.16 -2.96; Ga -2.55 0.77 -1.84; O -1.93 -0.48 2.61; O 1.41 -3.00 -0.72; Zn 3.00 1.57 0.60", "imaginary_wavenumber_cm⁻¹": 163}, "end": {"hydrogen_is": "H₂", "hydrogen": [{"nearest_O_Å": 2.504, "other_H_Å": 0.75, "Bader_charge_e": -0.06}, {"nearest_O_Å": 2.063, "other_H_Å": 0.75, "Bader_charge_e": 0.01}], "trapped_electrons": {"of_the_highest_filled_level": "In with 3 O has 32% (and gains 0.93 e)"}}, "end_over_the_start_eV": {"r²SCAN": 0.54, "HSE06": 0.63, "DD-PBE0": 0.69, "HISS": 0.89, "HSE06, relaxed": 0.59}, "barrier_eV": {"r²SCAN": 1.01, "HSE06": 1.15, "DD-PBE0": 1.21, "HISS": 1.32, "HSE06, relaxed": 1.16}, "barrier's_range_across_methods": {"eV": 0.31, "percent_of_their_mean": 26}, "zero-point_change_eV": -0.04, "rates": {"100 °C": {"prefactor_THz": 6.5, "log10_of_the_rate_per_second": {"HSE06": -2.7, "DD-PBE0": -3.5, "HISS": -5.1, "HSE06, relaxed": -2.9}, "range_in_decades": 2.3, "H's_rate_over_D's": 1.3}, "250 °C": {"prefactor_THz": 5.1, "log10_of_the_rate_per_second": {"HSE06": 1.6, "DD-PBE0": 1.1, "HISS": 0.0, "HSE06, relaxed": 1.5}, "range_in_decades": 1.7, "H's_rate_over_D's": 1.2}, "400 °C": {"prefactor_THz": 4.5, "log10_of_the_rate_per_second": {"HSE06": 4.0, "DD-PBE0": 3.6, "HISS": 2.7, "HSE06, relaxed": 3.9}, "range_in_decades": 1.3, "H's_rate_over_D's": 1.2}}, "notes": ["At the saddle, in r²SCAN, the highest filled level lies over the conduction edge or within 0.3 eV of it, so in a larger cell the band may take its electrons.", "At the end, in r²SCAN, the highest filled level lies over the conduction edge or within 0.3 eV of it, so in a larger cell the band may take its electrons."]}, {"hop": "from two H on metals to one H on metal and a hydroxyl", "saddles_on_the_way": 2, "H_moves_Å": [2.42, 0.48], "film's_change": {"furthest_move": "O by 0.71 Å", "move_over_0.5_Å": "3 O, 1 In and 2 Zn", "bonds_broken": "2 In–O and 2 Zn–O", "bonds_made": "1 In–O, 2 Ga–O and 2 Zn–O"}, "saddle": {"its_unstable_mode_moves_most": "H", "hydrogen": [{"nearest_O_Å": 1.494, "its_metals": "In at 1.90 Å (3 O)", "other_H_Å": 3.638, "Bader_charge_e": 0.05}, {"nearest_O_Å": 2.458, "its_metals": "In at 1.73 Å (4 O)", "other_H_Å": 3.638, "Bader_charge_e": -0.36}], "atoms_within_3.5_Å_of_the_moving_H_xyz": "H 0.00 0.00 0.00; O -1.00 -1.05 -0.38; In 1.54 1.10 -0.17; O -0.69 1.47 -1.81; Zn -1.27 0.13 2.09; In 0.40 -2.68 -0.34; O 2.15 -1.75 0.57; O 0.27 -0.88 2.69; Ga -2.05 1.95 -0.59; O 0.70 -1.84 -2.27; Zn 2.10 -0.53 2.13; O -2.15 1.77 1.23; In -1.52 -0.37 -2.61; Ga -2.83 -1.56 -0.34; O -3.12 0.44 -1.06; O -2.70 -1.27 1.82"}, "end": {"hydrogen_is": "one H on metal and a hydroxyl", "hydrogen": [{"nearest_O_Å": 0.976, "next_O_Å": 1.95, "between_those_O_Å": 2.85, "nearest_O's_metals": "Ga at 1.95 Å (6 O), In at 2.19 Å (5 O), Zn at 2.45 Å (5 O)", "other_H_Å": 4.634, "Bader_charge_e": 0.6}, {"nearest_O_Å": 2.382, "its_metals": "In at 1.72 Å (4 O)", "other_H_Å": 4.634, "Bader_charge_e": -0.34}], "trapped_electrons": {"of_the_highest_filled_level": "In with 4 O has 35% (and gains 1.06 e)"}}, "end_over_the_start_eV": {"r²SCAN": -0.13, "HSE06": -0.24, "DD-PBE0": -0.22, "HISS": -0.16, "HSE06, relaxed": -0.24}, "barrier_eV": {"r²SCAN": 1.09, "HSE06": 1.16, "DD-PBE0": 1.2, "HISS": 1.37, "HSE06, relaxed": 1.14}, "barrier's_range_across_methods": {"eV": 0.28, "percent_of_their_mean": 23}, "notes": ["It has no rates, as the start or the saddle has another imaginary mode, or the saddle none."]}, {"hop": "from two H on metals to H₂", "saddles_on_the_way": 1, "H_moves_Å": [3.47, 1.33], "film's_change": {"furthest_move": "Zn by 0.90 Å", "move_over_0.5_Å": "1 Zn and 1 O", "bonds_broken": "1 Zn–O", "bonds_made": "1 Zn–O"}, "saddle": {"its_unstable_mode_moves_most": "H", "hydrogen": [{"nearest_O_Å": 2.674, "its_metals": "In at 1.93 Å (3 O), In at 2.37 Å (4 O)", "other_H_Å": 0.923, "Bader_charge_e": -0.02}, {"nearest_O_Å": 2.409, "its_metals": "In at 1.85 Å (4 O)", "other_H_Å": 0.923, "Bader_charge_e": -0.2}], "atoms_within_3.5_Å_of_the_moving_H_xyz": "H 0.00 0.00 0.00; H -0.29 0.85 0.19; In 1.15 -1.23 -0.94; In -1.40 0.94 1.67; O 1.87 1.91 0.11; O -2.61 -0.41 0.44; Ga -2.46 -0.19 -1.38; O -1.07 -0.77 -2.51; O 1.43 0.70 -2.44; Ga 1.20 2.30 -1.51; Zn -1.76 -2.21 1.33; O 2.84 -1.17 0.62; O -1.37 -0.86 2.83; O -0.51 2.91 -1.70; Zn 3.19 0.81 0.98; Zn 1.64 -2.68 1.41", "imaginary_wavenumber_cm⁻¹": 133}, "end": {"hydrogen_is": "H₂", "hydrogen": [{"nearest_O_Å": 2.413, "its_metals": "In at 2.26 Å (4 O)", "other_H_Å": 0.758, "Bader_charge_e": -0.12}, {"nearest_O_Å": 1.979, "its_metals": "In at 2.42 Å (4 O)", "other_H_Å": 0.758, "Bader_charge_e": 0.1}], "trapped_electrons": {"of_the_highest_filled_level": "In with 4 O has 29% (and gains 0.89 e), In with 4 O has 7% (and gains 0.23 e)", "closest_of_those_metals": "In–In at 3.33 Å, against 3.22 in the perfect film"}}, "end_over_the_start_eV": {"r²SCAN": 0.17, "HSE06": 0.22, "DD-PBE0": 0.26, "HISS": 0.37, "HSE06, relaxed": 0.2}, "barrier_eV": {"r²SCAN": 1.23, "HSE06": 1.3, "DD-PBE0": 1.35, "HISS": 1.42, "HSE06, relaxed": 1.3}, "barrier's_range_across_methods": {"eV": 0.2, "percent_of_their_mean": 15}, "zero-point_change_eV": 0.01, "rates": {"100 °C": {"prefactor_THz": 14.0, "log10_of_the_rate_per_second": {"r²SCAN": -3.4, "HSE06": -4.4, "DD-PBE0": -5.0, "HISS": -6.1, "HSE06, relaxed": -4.4}, "range_in_decades": 2.6, "H's_rate_over_D's": 1.0}, "250 °C": {"prefactor_THz": 16.0, "log10_of_the_rate_per_second": {"r²SCAN": 1.4, "HSE06": 0.7, "DD-PBE0": 0.2, "HISS": -0.5, "HSE06, relaxed": 0.7}, "range_in_decades": 1.9, "H's_rate_over_D's": 1.0}, "400 °C": {"prefactor_THz": 17.0, "log10_of_the_rate_per_second": {"r²SCAN": 4.1, "HSE06": 3.5, "DD-PBE0": 3.2, "HISS": 2.6, "HSE06, relaxed": 3.5}, "range_in_decades": 1.5, "H's_rate_over_D's": 1.0}}}]}], "note_on_the_runs": "A run of rough relaxations has up to four, with the time of all and the steps of the longest.", "run_times": ["rough r²SCAN relaxations of a search, in our DFT code, 32 runs (169 atoms): 267 to 716 s each on 8 vCPUs (AMD EPYC).", "rough r²SCAN bands, with their saddles and descents, in our DFT code, 47 runs (169 atoms): 120 to 2,068 s each on 8 vCPUs (AMD EPYC, Intel Xeon).", "r²SCAN saddle search and single point, in our DFT code, 4 runs (169 atoms): 233 to 280 s each on 8 vCPUs (AMD EPYC).", "single points in HSE06, DD-PBE0, HISS, with the search for lower states, in our DFT code, 4 runs (169 atoms): 43 to 111 s each on one H100.", "HSE06 saddle search and single point, in our DFT code, 2 runs (169 atoms): 34 to 42 s each on one H100.", "r²SCAN relaxation and single point, in our DFT code, 4 runs (169 atoms): 192 to 278 s each on 8 vCPUs (AMD EPYC).", "HSE06 relaxation and single point, in our DFT code, 2 runs (169 atoms): 25 to 52 s each on one H100.", "the whole cell's rough r²SCAN force constants, by finite differences, in our DFT code, 3 runs (169 atoms): 171 to 204 s each on one H200.", "the whole cell's rough r²SCAN force constants, by finite differences, in our DFT code, 2 runs (169 atoms): 180 to 199 s each on one H100.", "single points in HSE06, DD-PBE0, HISS, with the search for lower states, in our DFT code, 4 runs (169 atoms): 39 to 111 s each on one H200.", "HSE06 saddle search and single point, in our DFT code, 2 runs (169 atoms): 31 to 48 s each on one H200.", "HSE06 relaxation and single point, in our DFT code, 2 runs (169 atoms): 27 to 46 s each on one H200."]}